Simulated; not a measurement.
{"formula": "Ti3SnO7", "space_group": "P2_1/m", "property": "Raman spectrum", "method": {"name": "harmonic modes at Γ, from force constants, Born charges and Raman tensors by perturbation theory in r²SCAN, with Placzek's formula for a powder's areas at 532 nm and 300 K, off resonance", "program": "The DFT code, with our own scripts for the modes, their symmetries and their areas", "known_error": "In our tests on 40 insulators, half of 110 measured Raman lines were met within 1.4%, and nine in ten within 7%; none of those crystals had an imaginary mode at Γ."}, "notes": ["Strongest means of largest area. Widths aren't calculated, and a narrow line may stand taller.", "A mode whose frequency is imaginary or zero has no Raman strength.", "Only a few kinds of bond are examined in naming a mode's motion, so it may also stretch others.", "A negative frequency is an imaginary one.", "The values leave out spin–orbit coupling.", "The remaining notes are on the crystal's structure and ground state.", "The gap in r²SCAN is typically 20 to 30% too narrow, by our tests."], "caution": "Some of these results are doubtful; see the notes after them.", "structure": {"cell": {"a": 6.561, "b": 3.779, "c": 10.748, "beta": 97.94}, "sites": [["Ti", "2e", 0.0485, 0.25, 0.3951], ["Ti", "2e", 0.1942, 0.25, 0.0649], ["Ti", "2e", 0.7497, 0.25, 0.156], ["Sn", "2e", 0.5007, 0.25, 0.6385], ["O", "2e", 0.0688, 0.25, 0.2169], ["O", "2e", 0.2397, 0.25, 0.8818], ["O", "2e", 0.3422, 0.25, 0.4505], ["O", "2e", 0.458, 0.25, 0.1235], ["O", "2e", 0.7484, 0.25, 0.3271], ["O", "2e", 0.8567, 0.25, 0.9806], ["O", "2e", 0.9684, 0.25, 0.5727]], "relaxed_in": "r²SCAN", "starting_structure": "a guess, made by putting other elements into another crystal's structure, and relaxing or resizing it with learned potentials"}, "values": {"lines_allowed_by_symmetry": 33, "strongest_line_cm-1": null, "strongest_line_percent_of_area": null, "strongest_line_efficiency_1e-9_per_cm_per_sr": null, "total_efficiency_1e-9_per_cm_per_sr": null, "lines": [{"frequency_cm-1": -62, "symmetry": "Bg", "area_percent_of_strongest": null, "kinetic_energy_and_motion": "Sn 89%"}, {"frequency_cm-1": 57, "symmetry": "Ag", "area_percent_of_strongest": null, "kinetic_energy_and_motion": "Sn 94%"}, {"frequency_cm-1": 124, "symmetry": "Bg", "area_percent_of_strongest": null, "kinetic_energy_and_motion": "Ti 85%"}, {"frequency_cm-1": 130, "symmetry": "Ag", "area_percent_of_strongest": null, "kinetic_energy_and_motion": "Ti 68%, O 21%"}, {"frequency_cm-1": 146, "symmetry": "Bg", "area_percent_of_strongest": null, "kinetic_energy_and_motion": "Ti 95%"}, {"frequency_cm-1": 148, "symmetry": "Ag", "area_percent_of_strongest": null, "kinetic_energy_and_motion": "Sn 68%, Ti 24%"}, {"frequency_cm-1": 180, "symmetry": "Ag", "area_percent_of_strongest": null, "kinetic_energy_and_motion": "O 78%, Ti 21%"}, {"frequency_cm-1": 191, "symmetry": "Bg", "area_percent_of_strongest": null, "kinetic_energy_and_motion": "Ti 76%, O 24%"}, {"frequency_cm-1": 195, "symmetry": "Ag", "area_percent_of_strongest": null, "kinetic_energy_and_motion": "Ti 68%, O 23%"}, {"frequency_cm-1": 212, "symmetry": "Ag", "area_percent_of_strongest": null, "kinetic_energy_and_motion": "O 74%, Ti 26%"}, {"frequency_cm-1": 212, "symmetry": "Bg", "area_percent_of_strongest": null, "kinetic_energy_and_motion": "O 81%"}, {"frequency_cm-1": 243, "symmetry": "Bg", "area_percent_of_strongest": null, "kinetic_energy_and_motion": "O 81%, Ti 19%"}, {"frequency_cm-1": 254, "symmetry": "Ag", "area_percent_of_strongest": null, "kinetic_energy_and_motion": "Ti 66%, O 30%"}, {"frequency_cm-1": 277, "symmetry": "Bg", "area_percent_of_strongest": null, "kinetic_energy_and_motion": "O 96%"}, {"frequency_cm-1": 289, "symmetry": "Ag", "area_percent_of_strongest": null, "kinetic_energy_and_motion": "O 76%, Ti 22%"}, {"frequency_cm-1": 311, "symmetry": "Bg", "area_percent_of_strongest": null, "kinetic_energy_and_motion": "O 99%"}, {"frequency_cm-1": 313, "symmetry": "Ag", "area_percent_of_strongest": null, "kinetic_energy_and_motion": "O 82%"}, {"frequency_cm-1": 323, "symmetry": "Ag", "area_percent_of_strongest": null, "kinetic_energy_and_motion": "O 71%, Ti 26%"}, {"frequency_cm-1": 337, "symmetry": "Ag", "area_percent_of_strongest": null, "kinetic_energy_and_motion": "O 76%, Ti 23%"}, {"frequency_cm-1": 363, "symmetry": "Ag", "area_percent_of_strongest": null, "kinetic_energy_and_motion": "O 68%, Ti 32%"}, {"frequency_cm-1": 392, "symmetry": "Ag", "area_percent_of_strongest": null, "kinetic_energy_and_motion": "Ti 62%, O 36%; stretches Ti–O"}, {"frequency_cm-1": 417, "symmetry": "Ag", "area_percent_of_strongest": null, "kinetic_energy_and_motion": "O 64%, Ti 34%; stretches Ti–O"}, {"frequency_cm-1": 438, "symmetry": "Bg", "area_percent_of_strongest": null, "kinetic_energy_and_motion": "O 94%; stretches Ti–O"}, {"frequency_cm-1": 442, "symmetry": "Ag", "area_percent_of_strongest": null, "kinetic_energy_and_motion": "O 93%; stretches Ti–O"}, {"frequency_cm-1": 448, "symmetry": "Ag", "area_percent_of_strongest": null, "kinetic_energy_and_motion": "O 99%; stretches Ti–O"}, {"frequency_cm-1": 474, "symmetry": "Ag", "area_percent_of_strongest": null, "kinetic_energy_and_motion": "O 86%"}, {"frequency_cm-1": 512, "symmetry": "Ag", "area_percent_of_strongest": null, "kinetic_energy_and_motion": "O 70%, Ti 30%"}, {"frequency_cm-1": 546, "symmetry": "Ag", "area_percent_of_strongest": null, "kinetic_energy_and_motion": "O 88%; stretches Ti–O"}, {"frequency_cm-1": 597, "symmetry": "Bg", "area_percent_of_strongest": null, "kinetic_energy_and_motion": "O 100%; stretches Ti–O"}, {"frequency_cm-1": 629, "symmetry": "Ag", "area_percent_of_strongest": null, "kinetic_energy_and_motion": "O 87%; stretches Ti–O"}, {"frequency_cm-1": 631, "symmetry": "Bg", "area_percent_of_strongest": null, "kinetic_energy_and_motion": "O 99%; stretches Ti–O"}, {"frequency_cm-1": 756, "symmetry": "Ag", "area_percent_of_strongest": null, "kinetic_energy_and_motion": "O 82%, Ti 18%; stretches Ti–O"}, {"frequency_cm-1": 832, "symmetry": "Ag", "area_percent_of_strongest": null, "kinetic_energy_and_motion": "O 87%; stretches Ti–O"}], "optical_modes_by_where_symmetry_allows_them": {"Raman": "22Ag + 11Bg", "infrared": "10Au + 20Bu"}, "mean_electronic_permittivity": 6.27}, "ground_state": {"method": "r²SCAN", "program": "dft", "energy_above_hull_meV_per_atom": 36, "magnetic_order": "none"}, "notes_on_the_results": {"notes": ["By the unsettled areas, the line of largest area above 50 cm⁻¹, at 629 cm⁻¹ and of symmetry Ag, has an efficiency of 1143 × 10⁻⁹ per cm and steradian, and 16% of the area of all the lines above 50 cm⁻¹. Together, they have 7307 × 10⁻⁹ per cm and steradian.", "The line at 124 cm⁻¹ is 69% as strong as the strongest, so the calculation's error could make them change places.", "A spectrum might not resolve the strongest and the line at 630.9 cm⁻¹. As one line, they would have an efficiency of 1433 × 10⁻⁹ per cm and steradian, but only vibrations that symmetry makes equal count as one line here.", "No strongest line or area counts as a value, since the structure is unstable as calculated.", "In the vibration at 629 cm⁻¹, with the largest move of an atom taken as 0.1 Å, the first-order changes of length include −0.07 to +0.10 Å for Ti–O (1.76 to 2.11 Å long, and changing most at 1.84) and −0.05 to −0.02 Å for Sn–O (2.14 to 2.56 Å long, and changing most at 2.56).", "For the three strongest lines by the unsettled areas, the sites with at least 15% of the kinetic energy are: O5 (45%), O3 (20%) and O1 (17%) in the Ag line at 629 cm⁻¹; Ti3 (69%) in the Bg line at 124 cm⁻¹; Ti1 (88%) in the Bg line at 146 cm⁻¹. An element's sites are numbered in the structure's order.", "With a least direct gap of only 1.88 eV in r²SCAN, the Raman strengths are rough, and in our test a gap of 1.2 eV gave ZnO the wrong strongest line. They grow fast as a gap narrows, so any error in the gap shows in them, and a laser of 2.33 eV that is near the real gap, or above it, gives other strengths, by resonance.", "An imaginary frequency means that in r²SCAN the crystal would distort along that vibration. Moving the atoms along the vibration at 79i cm⁻¹ would lower the space group to P2_1.", "An imaginary mode, Au at 79i cm⁻¹, isn't Raman-active, and so isn't among the lines.", "Its harmonic spectrum, by frozen waves, has a mode of 79i cm⁻¹ at Γ, so the crystal may distort at 0 K, and all of this is for the undistorted structure."]}, "run_times": {"this_property": ["r²SCAN DFPT Γ-point phonons, permittivity and Born charges with their ground state (22 atoms, 60 k-points, further k-points of its own for the field's response): 73 s on 16 vCPUs (AMD EPYC).", "r²SCAN DFPT Raman tensors and χ⁽²⁾ with their ground state (22 atoms, 72 k-points, further k-points of its own for the field's response): 4.8 min on 16 vCPUs (Intel Xeon).", "Together these used 97 vCPU-minutes."]}}